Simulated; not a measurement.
{"material": "Cmce BaB₂Se₆(001) on Fd-3m MgAl₂O₄(110)", "family": "junctions of semiconductors and insulators", "design": {"substrate": "MgAl2O4", "film": "BaB2Se6", "fit": 1}, "method": "One abrupt interface between two stoichiometric slabs in vacuum, at 0 K, with the film strained to the substrate. Indices are on the axes of each space group's standard setting. Each crystal was relaxed beforehand in r²SCAN+rVV10 in VASP. The learned potential PET-MAD ranked its faces and endings, and with D3 chose the arrangement, and but for magnetic metals and some other magnets set the film's thinning and inner displacements and each slab's far face, which DFT holds as they are. r²SCAN+rVV10 in our DFT code (PAW, 480 eV, dipole correction) relaxed up to 6 Å on each side of the interface, and the same atoms of each slab alone, for up to three pairs of endings. The values are those of the pair with the highest work of separation less the cost of its two cuts, which is the potential's less what the bare slabs gain in DFT. Band edges are those of the unstrained bulk crystals in HSE06, plus any spin–orbit shift from r²SCAN in VASP, lined up by the atoms' potentials in each slab's middle, and followed to the interface along any field there.", "check_against_measurements": {"summary": "The valence offsets were compared with published measurements on 103 pairs, whatever face was measured, and the conduction offsets on 40, many of them derived from measured gaps. They were 0.91 and 0.93 eV off (root mean square). Half of the valence offsets were within 0.38 eV, but 19 missed by over 1 eV, and the worst by 3.9 eV. Sorted afterwards, those with a face that is said to be made neutral by a partly filled plane, or with a warning of a field, did no better than predicting no change, and those with a gap of over 6 eV were about 1.2 eV off. The work and the dipole are unchecked. About a fifth of the library was added after this comparison: most of its magnets, ordered alloys and semimetals, every crystal of over 24 atoms, and those with Pr, Nd or a noble gas.", "properties": {"valence offset": {"bar": "missed, with a mean error in a change of 0.92 eV, against a bar of 0.35 and 1.76 for predicting no change", "least_change_taken_as_resolved": "0.95 eV"}, "conduction offset": {"bar": "missed, with a mean error in a change of 0.70 eV, against a bar of 0.35 and 1.42 for predicting no change", "least_change_taken_as_resolved": "0.95 eV"}}}, "known_limit": "Our DFT code often warns that a k-mesh, which is shifted off Γ, lacks the crystal's symmetry. For 107 bulk crystals with that warning, the HSE06 gaps were within 0.1 eV of VASP's. Its effect on the slabs is untested.", "warnings": ["Nothing tests how far the two crystals would react in time, or whether this interface could be grown. Other faces, endings or oxygen contents can give very different values."], "caution": "Some of these results are doubtful; see the notes after them.", "substrate": {"formula": "MgAl2O4", "space_group": "Fd-3m", "lattice_lengths_A": [8.062, 8.062, 8.062], "face": "(110)", "cells_in_the_ending": 1, "outer_planes_before_relaxing": "AlO, O at 0.3 Å, Mg₂Al₂O₄ at 1.6 Å, Al₂O₂ at 2.9 Å (the cut goes through a plane of Al₂O₂, and leaves it partly filled, with AlO)", "on_the_relaxed_bare_face": "each element's outermost atom lies at a depth of 0.0 Å for O, 0.3 Å for Al and 1.2 Å for Mg", "hse06_gap_eV": 7.27, "r2scan_rvv10_gap_without_spin_orbit_coupling_eV": 6.22, "spin_orbit_coupling_included": false, "bare_ionisation_energy_eV": 8.0, "bare_electron_affinity_eV": 0.73}, "film": {"formula": "BaB2Se6", "space_group": "Cmce", "lattice_lengths_A": [11.283, 7.697, 10.299], "face": "(001)", "cells_in_the_ending": 1, "outer_planes_before_relaxing": "Se, Se₂ at 0.5 Å, BaB₂ at 1.4 Å, Se₂ at 2.4 Å", "on_the_relaxed_bare_face": "each element's outermost atom lies at a depth of 0.0 Å for Se, 1.3 Å for B and 1.6 Å for Ba", "note": "The lattice lengths are the unstrained crystal's, and the bare levels the strained film's.", "hse06_gap_eV": 2.59, "r2scan_rvv10_gap_without_spin_orbit_coupling_eV": 1.95, "spin_orbit_coupling_included": true, "bare_ionisation_energy_eV": 6.03, "bare_electron_affinity_eV": 3.44}, "fit": "2 cells of BaB₂Se₆(001) on 2 of MgAl₂O₄(110), with [010] along [001], in 91.9 Å² and 268 atoms; the film is strained by +4.7% and +1.0% in the plane and −1.0% along its normal", "values": {"valence_offset_eV": 2.14, "conduction_offset_eV": -2.54, "work_of_separation_J_per_m2": 0.67, "shortest_distance_across_A": 2.57, "interface_dipole_eV": 0.17, "alignment": "straddling (type I), with the lower conduction edge in BaB₂Se₆ and the higher valence edge in BaB₂Se₆"}, "standard_errors": {}, "definitions": {"valence_offset_eV": "The film's valence edge less the substrate's.", "conduction_offset_eV": "The film's conduction edge less the substrate's.", "work_of_separation_J_per_m2": "The energy to part the interface into two relaxed slabs, with the film still strained.", "shortest_distance_across_A": "The shortest distance between an atom of the substrate and one of the film.", "interface_dipole_eV": "How far joining raises the film's levels against the substrate's, from where a common vacuum level puts them."}, "search": ["the learned potential PET-MAD, with D3's dispersion, relaxed 32 placings, and has a work of separation of 0.69 J/m² for this one", "MgAl₂O₄ ends, before relaxing and in one cell of its face, in AlO, O at 0.3 Å, Mg₂Al₂O₄ at 1.6 Å, Al₂O₂ at 2.9 Å (the cut goes through a plane of Al₂O₂, and leaves it partly filled, with AlO)", "BaB₂Se₆ ends, before relaxing and in one cell of its face, in Se, Se₂ at 0.5 Å, BaB₂ at 1.4 Å, Se₂ at 2.4 Å"], "other_endings": [], "bonding": "shortest distance across 2.57 Å (Se–Al, the film's atom first); contacts within 1.17 times their covalent radii and 0.7 Å of both atoms' shortest: Se–Al 2.2 per nm² at 2.57 Å, Ba–O 2.2 per nm² at 2.63 Å", "structure": {"cell_A": [[0.0, 8.062, 0.0], [-11.401, 0.0, 0.0], [0.0, 0.0, 53.76]], "symbols": "O Al O Mg Mg Al Al O O O O O O Al Al O O Mg Mg Al Al O O O O O O Al Al O O Mg Mg Al Al O O O O O O Al Al O O Mg Mg Al Al O O O O O O Al Al O O Mg Mg Al Al O O O O O O Al Al O O Mg Mg Al Al O O O O O O Al Al O O Mg Mg Al Al O O O O O Al O O Al O Mg Mg Al Al O O O O O O Al Al O O Mg Mg Al Al O O O O O O Al Al O O Mg Mg Al Al O O O O O O Al Al O O Mg Mg Al Al O O O O O O Al Al O O Mg Mg Al Al O O O O O O Al Al O O Mg Mg Al Al O O O O O O Al Al O O Mg Mg Al Al O O O O O Al O Se Se Se Ba B B Se Se Se Se Se Se Ba B B Se Se Se Se Se Se Ba B B Se Se Se Se Se Se Ba B B Se Se Se Se Se Se Ba B B Se Se Se Se Se Se Ba B B Se Se Se Se Se Se Ba B B Se Se Se Se Se Se Ba B B Se Se Se", "substrate_atoms": 196, "positions_from_the_learned_potential_A": [[-2.0, 4.55, 7.19], [-2.69, 3.0, 7.52], [-2.77, 1.2, 7.39], [-2.75, 5.98, 8.39], [-5.92, 4.13, 8.44], [-4.13, 0.89, 8.67], [-1.53, 0.88, 8.81], [-1.49, 2.74, 8.85], [-1.32, 7.2, 8.71], [-4.22, 2.97, 8.45], [-4.3, 7.17, 8.6], [-2.92, 1.15, 10.01], [-5.63, 0.91, 9.73], [-11.34, 6.99, 9.88], [-2.83, 3.04, 10.16], [-2.84, 4.9, 10.14], [-5.7, 5.12, 10.11], [-5.69, 1.99, 11.39], [-2.85, 7.97, 11.5], [-1.41, 5.06, 11.43], [-4.28, 5.05, 11.42], [-4.44, 6.92, 11.42], [-4.14, 3.14, 11.45], [-1.24, 6.94, 11.44], [-1.56, 3.13, 11.5], [-0.0, 5.15, 12.7], [-2.85, 4.93, 12.7], [-2.85, 3.02, 12.86], [-0.0, 7.05, 12.86], [-5.7, 0.9, 13.01], [-2.85, 1.12, 13.01], [-2.85, 6.05, 14.28], [-0.0, 4.03, 14.28], [-4.28, 1.01, 14.28], [-1.43, 1.01, 14.28], [-1.58, 2.91, 14.28], [-1.27, 7.16, 14.28], [-4.12, 2.91, 14.28], [-4.43, 7.16, 14.28], [-2.85, 1.12, 15.56], [-0.0, 0.9, 15.56], [-5.7, 7.05, 15.71], [-2.85, 3.02, 15.71], [-2.85, 4.93, 15.86], [-0.0, 5.15, 15.86], [-0.0, 2.02, 17.13], [-2.85, 0.0, 17.13], [-1.43, 5.04, 17.13], [-4.28, 5.04, 17.13], [-4.43, 6.95, 17.13], [-4.12, 3.13, 17.13], [-1.27, 6.95, 17.13], [-1.58, 3.13, 17.13], [-5.7, 5.15, 18.41], [-2.85, 4.93, 18.41], [-2.85, 3.02, 18.56], [-5.7, 7.05, 18.56], [-0.0, 0.9, 18.71], [-2.85, 1.12, 18.71], [-2.85, 6.05, 19.98], [-5.7, 4.03, 19.98], [-4.28, 1.01, 19.98], [-1.43, 1.01, 19.98], [-1.58, 2.91, 19.98], [-1.27, 7.16, 19.98], [-4.12, 2.91, 19.98], [-4.43, 7.16, 19.98], [-2.85, 1.12, 21.26], [-5.7, 0.9, 21.26], [-5.7, 7.05, 21.41], [-2.85, 3.02, 21.41], [-2.85, 4.93, 21.56], [-5.7, 5.15, 21.56], [-5.7, 1.97, 22.9], [-2.85, 7.97, 22.77], [-1.42, 5.05, 22.83], [-4.27, 5.05, 22.85], [-4.46, 6.94, 22.86], [-4.15, 3.14, 22.83], [-1.26, 6.92, 22.79], [-1.58, 3.14, 22.77], [-5.7, 5.1, 24.16], [-2.83, 4.93, 24.13], [-2.83, 3.06, 24.17], [-5.7, 6.94, 24.44], [-5.7, 1.05, 24.74], [-2.93, 1.16, 24.24], [-2.7, 5.97, 25.87], [-5.7, 3.98, 25.73], [-4.09, 0.86, 25.59], [-1.49, 0.9, 25.41], [-1.43, 2.74, 25.43], [-1.33, 7.22, 25.52], [-4.02, 3.04, 25.76], [-4.32, 7.15, 25.65], [-2.75, 1.16, 26.82], [-2.55, 3.02, 26.85], [-1.72, 4.59, 27.08], [-7.7, 4.55, 7.19], [-8.39, 3.0, 7.52], [-8.47, 1.2, 7.39], [-8.45, 5.98, 8.39], [-0.22, 4.13, 8.44], [-9.83, 0.89, 8.67], [-7.24, 0.88, 8.81], [-7.19, 2.74, 8.85], [-7.02, 7.2, 8.71], [-9.93, 2.97, 8.45], [-10.0, 7.17, 8.6], [-8.62, 1.15, 10.01], [-11.33, 0.91, 9.73], [-5.64, 6.99, 9.88], [-8.53, 3.04, 10.16], [-8.54, 4.9, 10.14], [-11.4, 5.12, 10.11], [-11.39, 1.99, 11.39], [-8.55, 7.97, 11.5], [-7.11, 5.06, 11.43], [-9.98, 5.05, 11.42], [-10.14, 6.92, 11.42], [-9.84, 3.14, 11.45], [-6.94, 6.94, 11.44], [-7.26, 3.13, 11.5], [-5.7, 5.15, 12.7], [-8.55, 4.93, 12.7], [-8.55, 3.02, 12.86], [-5.7, 7.05, 12.86], [0.0, 0.9, 13.01], [-8.55, 1.12, 13.01], [-8.55, 6.05, 14.28], [-5.7, 4.03, 14.28], [-9.98, 1.01, 14.28], [-7.13, 1.01, 14.28], [-7.28, 2.91, 14.28], [-6.97, 7.16, 14.28], [-9.82, 2.91, 14.28], [-10.13, 7.16, 14.28], [-8.55, 1.12, 15.56], [-5.7, 0.9, 15.56], [0.0, 7.05, 15.71], [-8.55, 3.02, 15.71], [-8.55, 4.93, 15.86], [-5.7, 5.15, 15.86], [-5.7, 2.02, 17.13], [-8.55, 0.0, 17.13], [-7.13, 5.04, 17.13], [-9.98, 5.04, 17.13], [-10.13, 6.95, 17.13], [-9.82, 3.13, 17.13], [-6.97, 6.95, 17.13], [-7.28, 3.13, 17.13], [0.0, 5.15, 18.41], [-8.55, 4.93, 18.41], [-8.55, 3.02, 18.56], [0.0, 7.05, 18.56], [-5.7, 0.9, 18.71], [-8.55, 1.12, 18.71], [-8.55, 6.05, 19.98], [0.0, 4.03, 19.98], [-9.98, 1.01, 19.98], [-7.13, 1.01, 19.98], [-7.28, 2.91, 19.98], [-6.97, 7.16, 19.98], [-9.82, 2.91, 19.98], [-10.13, 7.16, 19.98], [-8.55, 1.12, 21.26], [0.0, 0.9, 21.26], [0.0, 7.05, 21.41], [-8.55, 3.02, 21.41], [-8.55, 4.93, 21.56], [0.0, 5.15, 21.56], [-0.0, 2.05, 22.82], [-8.55, 7.97, 22.77], [-7.13, 5.05, 22.85], [-9.98, 5.05, 22.83], [-10.14, 6.92, 22.79], [-9.82, 3.14, 22.77], [-6.94, 6.94, 22.86], [-7.26, 3.14, 22.83], [-0.0, 5.11, 24.12], [-8.57, 4.93, 24.13], [-8.58, 3.05, 24.16], [-11.4, 6.99, 24.3], [-11.4, 0.85, 24.34], [-8.47, 1.16, 24.24], [-8.7, 5.97, 25.87], [-11.4, 4.09, 25.79], [-9.91, 0.9, 25.42], [-7.31, 0.86, 25.59], [-7.38, 3.04, 25.76], [-7.09, 7.15, 25.64], [-9.97, 2.74, 25.43], [-10.07, 7.22, 25.53], [-8.65, 1.16, 26.82], [-8.85, 3.02, 26.85], [-9.68, 4.59, 27.08], [-5.69, 1.48, 46.57], [-3.52, 7.12, 46.23], [-7.86, 7.12, 46.23], [-11.39, 0.64, 44.9], [-6.99, 0.63, 45.22], [-4.38, 0.63, 45.22], [-8.24, 1.99, 44.33], [-3.14, 2.0, 44.33], [-5.69, 8.05, 43.72], [-5.67, 3.78, 41.52], [-2.36, 2.0, 41.06], [-9.01, 2.0, 41.06], [-5.7, 0.53, 40.1], [-10.07, 0.53, 40.09], [-1.3, 0.53, 40.11], [-9.0, 7.12, 39.14], [-2.37, 7.13, 39.15], [-5.69, 5.33, 38.67], [-5.7, 1.3, 36.43], [-3.3, 7.12, 35.96], [-8.07, 7.13, 35.95], [-11.38, 0.53, 35.0], [-6.99, 0.53, 34.99], [-4.37, 0.53, 35.01], [-8.06, 2.01, 34.04], [-3.31, 2.0, 34.05], [-5.67, 7.81, 33.58], [-5.7, 4.14, 31.45], [-2.22, 2.15, 30.72], [-9.16, 2.14, 30.72], [-5.71, 0.35, 30.3], [-10.04, 0.68, 29.61], [-1.35, 0.69, 29.61], [-8.64, 7.47, 28.74], [-2.75, 7.47, 28.75], [-5.69, 5.41, 28.43], [-11.39, 5.51, 46.57], [-9.22, 3.09, 46.23], [-2.16, 3.09, 46.23], [-5.69, 4.67, 44.9], [-1.29, 4.66, 45.22], [-10.08, 4.66, 45.22], [-2.54, 6.02, 44.33], [-8.84, 6.03, 44.33], [-11.39, 4.02, 43.72], [-11.38, 7.81, 41.52], [-8.06, 6.03, 41.06], [-3.31, 6.03, 41.06], [-11.4, 4.56, 40.1], [-4.37, 4.56, 40.09], [-7.0, 4.56, 40.11], [-3.3, 3.09, 39.14], [-8.07, 3.1, 39.15], [-11.39, 1.3, 38.67], [-11.4, 5.33, 36.43], [-9.0, 3.09, 35.96], [-2.37, 3.1, 35.95], [-5.68, 4.56, 35.0], [-1.29, 4.56, 34.99], [-10.07, 4.56, 35.01], [-2.36, 6.04, 34.04], [-9.01, 6.03, 34.05], [-11.37, 3.78, 33.58], [-11.39, 7.9, 30.94], [-8.3, 6.05, 30.66], [-3.09, 6.05, 30.67], [-11.4, 5.09, 29.01], [-4.4, 4.68, 29.92], [-6.99, 4.68, 29.92], [-3.77, 2.92, 29.08], [-7.62, 2.92, 29.08], [-11.4, 1.37, 28.2]], "relaxed_positions_A": [[-2.0, 4.55, 7.19], [-2.69, 3.0, 7.52], [-2.77, 1.2, 7.39], [-2.75, 5.98, 8.39], [-5.92, 4.13, 8.44], [-4.13, 0.89, 8.67], [-1.53, 0.88, 8.81], [-1.49, 2.74, 8.85], [-1.32, 7.2, 8.71], [-4.22, 2.97, 8.45], [-4.3, 7.17, 8.6], [-2.92, 1.15, 10.01], [-5.63, 0.91, 9.73], [-11.34, 6.99, 9.88], [-2.83, 3.04, 10.16], [-2.84, 4.9, 10.14], [-5.7, 5.12, 10.11], [-5.69, 1.99, 11.39], [-2.85, 7.97, 11.5], [-1.41, 5.06, 11.43], [-4.28, 5.05, 11.42], [-4.44, 6.92, 11.42], [-4.14, 3.14, 11.45], [-1.24, 6.94, 11.44], [-1.56, 3.13, 11.5], [0.0, 5.15, 12.7], [-2.85, 4.93, 12.7], [-2.85, 3.02, 12.86], [0.0, 7.05, 12.86], [-5.7, 0.9, 13.01], [-2.85, 1.12, 13.01], [-2.85, 6.05, 14.28], [0.0, 4.03, 14.28], [-4.28, 1.01, 14.28], [-1.43, 1.01, 14.28], [-1.58, 2.91, 14.28], [-1.27, 7.16, 14.28], [-4.12, 2.91, 14.28], [-4.43, 7.16, 14.28], [-2.85, 1.12, 15.56], [0.0, 0.9, 15.56], [-5.7, 7.05, 15.71], [-2.85, 3.02, 15.71], [-2.85, 4.93, 15.86], [0.0, 5.15, 15.86], [0.0, 2.02, 17.13], [-2.85, 0.0, 17.13], [-1.43, 5.04, 17.13], [-4.28, 5.04, 17.13], [-4.43, 6.95, 17.13], [-4.12, 3.13, 17.13], [-1.27, 6.95, 17.13], [-1.58, 3.13, 17.13], [-5.7, 5.15, 18.41], [-2.85, 4.93, 18.41], [-2.85, 3.02, 18.56], [-5.7, 7.05, 18.56], [0.0, 0.9, 18.71], [-2.85, 1.12, 18.71], [-2.85, 6.05, 19.98], [-5.7, 4.03, 19.98], [-4.28, 1.01, 19.98], [-1.43, 1.01, 19.98], [-1.58, 2.91, 19.98], [-1.27, 7.16, 19.98], [-4.12, 2.91, 19.98], [-4.43, 7.16, 19.98], [-2.85, 1.12, 21.26], [-5.7, 0.9, 21.26], [-5.7, 7.05, 21.41], [-2.85, 3.02, 21.41], [-2.85, 4.93, 21.56], [-5.7, 5.15, 21.56], [-5.7, 1.97, 22.9], [-2.85, 7.98, 22.77], [-1.42, 5.05, 22.83], [-4.27, 5.05, 22.85], [-4.46, 6.94, 22.87], [-4.15, 3.14, 22.84], [-1.26, 6.92, 22.8], [-1.58, 3.14, 22.78], [-5.7, 5.1, 24.16], [-2.83, 4.93, 24.13], [-2.83, 3.05, 24.17], [-5.7, 6.94, 24.44], [-5.7, 1.05, 24.74], [-2.92, 1.15, 24.26], [-2.7, 5.97, 25.87], [-5.7, 3.97, 25.71], [-4.09, 0.86, 25.6], [-1.49, 0.89, 25.43], [-1.43, 2.74, 25.44], [-1.34, 7.21, 25.53], [-4.02, 3.03, 25.77], [-4.32, 7.15, 25.66], [-2.75, 1.15, 26.84], [-2.55, 3.02, 26.85], [-1.73, 4.59, 27.11], [-7.7, 4.55, 7.19], [-8.39, 3.0, 7.52], [-8.47, 1.2, 7.39], [-8.45, 5.98, 8.39], [-0.22, 4.13, 8.44], [-9.83, 0.89, 8.67], [-7.24, 0.88, 8.81], [-7.19, 2.74, 8.85], [-7.02, 7.2, 8.71], [-9.93, 2.97, 8.45], [-10.0, 7.17, 8.6], [-8.62, 1.15, 10.01], [-11.33, 0.91, 9.73], [-5.64, 6.99, 9.88], [-8.53, 3.04, 10.16], [-8.54, 4.9, 10.14], [-11.4, 5.12, 10.11], [-11.39, 1.99, 11.39], [-8.55, 7.97, 11.5], [-7.11, 5.06, 11.43], [-9.98, 5.05, 11.42], [-10.14, 6.92, 11.42], [-9.84, 3.14, 11.45], [-6.94, 6.94, 11.44], [-7.26, 3.13, 11.5], [-5.7, 5.15, 12.7], [-8.55, 4.93, 12.7], [-8.55, 3.02, 12.86], [-5.7, 7.05, 12.86], [0.0, 0.9, 13.01], [-8.55, 1.12, 13.01], [-8.55, 6.05, 14.28], [-5.7, 4.03, 14.28], [-9.98, 1.01, 14.28], [-7.13, 1.01, 14.28], [-7.28, 2.91, 14.28], [-6.97, 7.16, 14.28], [-9.82, 2.91, 14.28], [-10.13, 7.16, 14.28], [-8.55, 1.12, 15.56], [-5.7, 0.9, 15.56], [0.0, 7.05, 15.71], [-8.55, 3.02, 15.71], [-8.55, 4.93, 15.86], [-5.7, 5.15, 15.86], [-5.7, 2.02, 17.13], [-8.55, 0.0, 17.13], [-7.13, 5.04, 17.13], [-9.98, 5.04, 17.13], [-10.13, 6.95, 17.13], [-9.82, 3.13, 17.13], [-6.97, 6.95, 17.13], [-7.28, 3.13, 17.13], [0.0, 5.15, 18.41], [-8.55, 4.93, 18.41], [-8.55, 3.02, 18.56], [0.0, 7.05, 18.56], [-5.7, 0.9, 18.71], [-8.55, 1.12, 18.71], [-8.55, 6.05, 19.98], [0.0, 4.03, 19.98], [-9.98, 1.01, 19.98], [-7.13, 1.01, 19.98], [-7.28, 2.91, 19.98], [-6.97, 7.16, 19.98], [-9.82, 2.91, 19.98], [-10.13, 7.16, 19.98], [-8.55, 1.12, 21.26], [0.0, 0.9, 21.26], [0.0, 7.05, 21.41], [-8.55, 3.02, 21.41], [-8.55, 4.93, 21.56], [0.0, 5.15, 21.56], [0.0, 2.04, 22.82], [-8.55, 7.98, 22.77], [-7.13, 5.05, 22.85], [-9.98, 5.05, 22.83], [-10.14, 6.92, 22.8], [-9.82, 3.14, 22.78], [-6.94, 6.94, 22.87], [-7.25, 3.14, 22.84], [0.0, 5.11, 24.12], [-8.57, 4.93, 24.13], [-8.57, 3.05, 24.17], [-11.4, 6.99, 24.31], [-11.4, 0.86, 24.35], [-8.47, 1.15, 24.26], [-8.7, 5.97, 25.87], [-11.4, 4.09, 25.8], [-9.91, 0.89, 25.43], [-7.31, 0.86, 25.6], [-7.38, 3.03, 25.77], [-7.08, 7.15, 25.66], [-9.97, 2.74, 25.44], [-10.06, 7.21, 25.53], [-8.65, 1.15, 26.84], [-8.85, 3.02, 26.85], [-9.67, 4.59, 27.11], [-5.71, 1.47, 46.57], [-3.54, 7.11, 46.22], [-7.88, 7.11, 46.22], [-11.41, 0.62, 44.89], [-7.01, 0.62, 45.22], [-4.4, 0.62, 45.22], [-8.26, 1.98, 44.33], [-3.16, 1.98, 44.33], [-5.71, 8.04, 43.72], [-5.69, 3.77, 41.52], [-2.38, 1.99, 41.05], [-9.03, 1.98, 41.05], [-5.72, 0.52, 40.09], [-10.09, 0.52, 40.09], [-1.31, 0.51, 40.1], [-9.02, 7.11, 39.14], [-2.39, 7.12, 39.15], [-5.71, 5.31, 38.67], [-5.71, 1.29, 36.43], [-3.32, 7.11, 35.96], [-8.08, 7.12, 35.95], [-11.4, 0.52, 35.0], [-7.01, 0.52, 34.99], [-4.39, 0.52, 35.01], [-8.08, 2.0, 34.04], [-3.33, 1.98, 34.05], [-5.69, 7.8, 33.58], [-5.7, 4.13, 31.48], [-2.23, 2.15, 30.73], [-9.16, 2.15, 30.72], [-5.7, 0.38, 30.31], [-10.03, 0.68, 29.62], [-1.36, 0.68, 29.63], [-8.64, 7.47, 28.74], [-2.76, 7.48, 28.75], [-5.7, 5.46, 28.49], [-11.41, 5.5, 46.57], [-9.24, 3.08, 46.22], [-2.18, 3.08, 46.22], [-5.71, 4.66, 44.89], [-1.31, 4.65, 45.22], [-10.1, 4.65, 45.22], [-2.56, 6.01, 44.33], [-8.86, 6.01, 44.33], [-11.41, 4.01, 43.72], [-11.39, 7.8, 41.52], [-8.08, 6.02, 41.05], [-3.33, 6.02, 41.05], [-11.42, 4.55, 40.09], [-4.39, 4.55, 40.09], [-7.01, 4.54, 40.1], [-3.32, 3.08, 39.14], [-8.09, 3.09, 39.15], [-11.41, 1.28, 38.67], [-11.41, 5.32, 36.43], [-9.02, 3.08, 35.96], [-2.38, 3.09, 35.95], [-5.7, 4.55, 35.0], [-1.31, 4.55, 34.99], [-10.09, 4.55, 35.01], [-2.38, 6.03, 34.04], [-9.03, 6.02, 34.05], [-11.39, 3.77, 33.58], [-11.4, 7.9, 30.95], [-8.32, 6.05, 30.68], [-3.07, 6.05, 30.68], [-11.4, 5.11, 29.01], [-4.4, 4.7, 29.95], [-6.99, 4.7, 29.95], [-3.78, 2.94, 29.1], [-7.61, 2.94, 29.1], [-11.4, 1.37, 28.21]], "largest_force_eV_per_A": 0.065}, "notes_on_the_results": {"warnings": ["MgAl₂O₄'s bare levels, and so the dipole, are those of its partly filled plane, and may be far from a real surface's. So may the line-up, where the crystals hardly bond.", "In the slab of BaB₂Se₆, the elements' potentials have shifted from the bulk's by amounts that differ by 0.27 eV, and their mean places its edges."]}, "run_times": ["structure search with the learned potential PET-MAD and D3 (268 atoms): 1,089 s on 16 vCPUs (AMD EPYC).", "r²SCAN+rVV10 potentials and edges of a bulk crystal in our DFT code, 2 runs (14 to 18 atoms): 4 to 7 s each on 16 vCPUs (AMD EPYC).", "HSE06 band edges of a bulk crystal in our DFT code, 2 runs (14 to 18 atoms): 11 to 23 s each on 16 vCPUs (Intel Xeon).", "r²SCAN+rVV10 relaxation of a slab in our DFT code, 3 runs (72 to 268 atoms): 80 to 437 s each on 16 vCPUs (AMD EPYC).", "r²SCAN+rVV10 single point of a slab in our DFT code, 3 runs (72 to 268 atoms): 52 to 767 s each on 16 vCPUs (AMD EPYC, Intel Xeon)."]}